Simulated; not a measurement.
{"series": "Adsorption of CO on bare oxides", "what_changes": "the oxide", "about": "These values are gathered from the members' own records, and the series may have further members that aren't given here. A pair of members is compared in the methods that have both. The methods disagree on it if two put it in opposite orders, each by more than any stated margin, and it's otherwise too close to tell if one is within that margin. Signs are counted likewise. A percentage is null where the mean size is within the margin. Agreement between methods doesn't show that they're right.", "quantities": [{"quantity": "adsorption energy, in eV", "methods_and_checks": ["Plane-wave PAW DFT, with one adsorbate in a periodic slab's cell. A learned potential proposed the poses, r²SCAN+rVV10 relaxed the best, and the other functionals took its lowest structure, which they relaxed again on metals and left as it was elsewhere, so another form may be lower in them. Each value is for the lowest structure found in which the adsorbate stays whole, counted from the clean slab and the free adsorbate, and is negative for binding. A member that reacted in every start, or in effect in its lowest structure, is missing. Reactions weren't searched for and no barrier was calculated, so a member with no remark on a lower product may be only metastable too. Members can also differ in their cell, as each one's coverage shows, and unlike surfaces in their slab's thickness and in how fully they're ended."], "members": [{"member": "bare MgO(100)", "note": "0.7 per nm²; C bonded to the surface's Mg at 2.40 Å", "r²SCAN+rVV10": -0.31, "rev-vdW-DF2": -0.25, "RPBE-D3": -0.24, "HSE06-D3": -0.32, "ωB97M-V": -0.23}, {"member": "bare α-Al₂O₃(0001)", "note": "0.7 per nm²; C bonded to the surface's Al at 2.15 Å", "r²SCAN+rVV10": -0.75, "rev-vdW-DF2": -0.68, "RPBE-D3": -0.63, "HSE06-D3": -0.73, "ωB97M-V": -0.63}, {"member": "bare α-quartz SiO₂(0001), closed by siloxane bridges", "note": "0.7 per nm²; no bond to the surface; its class is unchecked against measurements", "r²SCAN+rVV10": -0.13, "rev-vdW-DF2": -0.12, "RPBE-D3": -0.15, "HSE06-D3": -0.16, "ωB97M-V": -0.13}, {"member": "bare anatase TiO₂(101)", "note": "0.9 per nm²; C bonded to the surface's Ti at 2.48 Å", "r²SCAN+rVV10": -0.51, "rev-vdW-DF2": -0.43, "RPBE-D3": -0.34, "HSE06-D3": -0.49, "ωB97M-V": -0.46}, {"member": "bare NiO(100)", "note": "0.7 per nm²; C bonded to the surface's Ni at 1.88 Å; its class is unchecked against measurements", "r²SCAN+rVV10": -0.87, "rev-vdW-DF2": -1.0, "RPBE-D3": -0.85, "HSE06-D3": -0.52}, {"member": "bare Cu₂O(111)", "note": "0.8 per nm²; C bonded to the surface's Cu at 1.78 Å; counted from a metastable form of the clean slab; its own record has a doubt", "r²SCAN+rVV10": -1.59, "rev-vdW-DF2": -1.47, "RPBE-D3": -1.38, "HSE06-D3": -1.41, "ωB97M-V": -1.26}, {"member": "bare wurtzite ZnO(10-10)", "note": "0.7 per nm²; C bonded to the surface's Zn at 2.10 Å", "r²SCAN+rVV10": -0.67, "rev-vdW-DF2": -0.57, "RPBE-D3": -0.53, "HSE06-D3": -0.55, "ωB97M-V": -0.5}, {"member": "bare β-Ga₂O₃(010)", "note": "0.7 per nm²; C bonded to the surface's O at 1.29 Å, with 2 Ga–O bonds of the slab opened; counted from a metastable form of the clean slab", "r²SCAN+rVV10": -1.5, "rev-vdW-DF2": -1.39, "RPBE-D3": -1.21, "HSE06-D3": -1.52, "ωB97M-V": -1.2}, {"member": "bare bixbyite Y₂O₃(111)", "note": "0.5 per nm²; C bonded to the surface's Y at 2.68 Å", "r²SCAN+rVV10": -0.5, "rev-vdW-DF2": -0.45, "RPBE-D3": -0.36, "HSE06-D3": -0.46, "ωB97M-V": -0.38}, {"member": "bare monoclinic ZrO₂(-111)", "note": "0.8 per nm²; C bonded to the surface's Zr at 2.56 Å", "r²SCAN+rVV10": -0.56, "rev-vdW-DF2": -0.5, "RPBE-D3": -0.39, "HSE06-D3": -0.54, "ωB97M-V": -0.51}, {"member": "bare rutile SnO₂(110)", "note": "0.8 per nm²; C bonded to the surface's O at 1.33 Å, with 1 Sn–O bond of the slab opened, in effect a carbonate, with two of the surface's O; on a denser k-mesh than usual; this state may have a partly filled band, so its energy may depend more than usual on the coverage; its own record has a doubt", "r²SCAN+rVV10": -0.67, "rev-vdW-DF2": -1.2, "RPBE-D3": -0.85}, {"member": "bare hexagonal La₂O₃(0001)", "note": "0.8 per nm²; C bonded to the surface's La at 2.92 Å", "r²SCAN+rVV10": -0.31, "rev-vdW-DF2": -0.27, "RPBE-D3": -0.2, "HSE06-D3": -0.32, "ωB97M-V": -0.27}, {"member": "bare monoclinic HfO₂(-111)", "note": "0.8 per nm²; C bonded to the surface's Hf at 2.50 Å", "r²SCAN+rVV10": -0.62, "rev-vdW-DF2": -0.54, "RPBE-D3": -0.43, "HSE06-D3": -0.58, "ωB97M-V": -0.54}, {"member": "bare monoclinic WO₃(001)", "note": "0.9 per nm²; C bonded to the surface's W at 2.53 Å", "r²SCAN+rVV10": -0.6, "rev-vdW-DF2": -0.5, "RPBE-D3": -0.4, "HSE06-D3": -0.55, "ωB97M-V": -0.51}], "agreement": {"margin": 0.05, "all methods": {"on_each_member's_sign": {"agree": 14, "disagree": 0}, "on_each_pair's_order": {"agree": 66, "disagree": 5, "too_close_to_tell": 20}}, "rev-vdW-DF2 against r²SCAN+rVV10": {"on_each_member's_sign": {"agree": 14, "disagree": 0}, "on_each_pair's_order": {"agree": 78, "disagree": 2, "too_close_to_tell": 11}, "mean_difference": 0.0157, "mean_absolute_difference_as_percent_of_the_mean_size": 16.1, "mean_absolute_difference_in_changes_between_members_as_percent_of_their_mean_size": 31.3}, "RPBE-D3 against r²SCAN+rVV10": {"on_each_member's_sign": {"agree": 14, "disagree": 0}, "on_each_pair's_order": {"agree": 77, "disagree": 1, "too_close_to_tell": 13}, "mean_difference": 0.116, "mean_absolute_difference_as_percent_of_the_mean_size": 21.2, "mean_absolute_difference_in_changes_between_members_as_percent_of_their_mean_size": 28.9}, "HSE06-D3 against r²SCAN+rVV10": {"on_each_member's_sign": {"agree": 13, "disagree": 0}, "on_each_pair's_order": {"agree": 62, "disagree": 3, "too_close_to_tell": 13}, "mean_difference": 0.0592, "mean_absolute_difference_as_percent_of_the_mean_size": 10.2, "mean_absolute_difference_in_changes_between_members_as_percent_of_their_mean_size": 22.3}, "ωB97M-V against r²SCAN+rVV10": {"on_each_member's_sign": {"agree": 12, "disagree": 0}, "on_each_pair's_order": {"agree": 55, "disagree": 0, "too_close_to_tell": 11}, "mean_difference": 0.119, "mean_absolute_difference_as_percent_of_the_mean_size": 17.8, "mean_absolute_difference_in_changes_between_members_as_percent_of_their_mean_size": 23.5}}}]}